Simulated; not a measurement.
{"material": "Cmce P(010) on C2/c Y₂SiO₅(20-1)", "family": "junctions of semiconductors and insulators", "design": {"substrate": "Y2SiO5", "film": "P", "fit": 1}, "method": "One abrupt interface between two stoichiometric slabs in vacuum, at 0 K, with the film strained to the substrate. Indices are on the axes of each space group's standard setting. Each crystal was relaxed beforehand in r²SCAN+rVV10 in VASP. The learned potential PET-MAD ranked its faces and endings, and with D3 chose the arrangement, and but for magnetic metals and some other magnets set the film's thinning and inner displacements and each slab's far face, which DFT holds as they are. r²SCAN+rVV10 in our DFT code (PAW, 480 eV, dipole correction) relaxed up to 6 Å on each side of the interface, and the same atoms of each slab alone, for up to three pairs of endings. The values are those of the pair with the highest work of separation less the cost of its two cuts, which is the potential's less what the bare slabs gain in DFT. Band edges are those of the unstrained bulk crystals in HSE06, plus any spin–orbit shift from r²SCAN in VASP, lined up by the atoms' potentials in each slab's middle, and followed to the interface along any field there.", "check_against_measurements": {"summary": "The valence offsets were compared with published measurements on 103 pairs, whatever face was measured, and the conduction offsets on 40, many of them derived from measured gaps. They were 0.91 and 0.93 eV off (root mean square). Half of the valence offsets were within 0.38 eV, but 19 missed by over 1 eV, and the worst by 3.9 eV. Sorted afterwards, those with a face that is said to be made neutral by a partly filled plane, or with a warning of a field, did no better than predicting no change, and those with a gap of over 6 eV were about 1.2 eV off. The work and the dipole are unchecked. About a fifth of the library was added after this comparison: most of its magnets, ordered alloys and semimetals, every crystal of over 24 atoms, and those with Pr, Nd or a noble gas.", "properties": {"valence offset": {"bar": "missed, with a mean error in a change of 0.92 eV, against a bar of 0.35 and 1.76 for predicting no change", "least_change_taken_as_resolved": "0.95 eV"}, "conduction offset": {"bar": "missed, with a mean error in a change of 0.70 eV, against a bar of 0.35 and 1.42 for predicting no change", "least_change_taken_as_resolved": "0.95 eV"}}}, "known_limit": "Our DFT code often warns that a k-mesh, which is shifted off Γ, lacks the crystal's symmetry. For 107 bulk crystals with that warning, the HSE06 gaps were within 0.1 eV of VASP's. Its effect on the slabs is untested.", "warnings": ["Only those faces of Y₂SiO₅ that have small cells were tried, so it may have one of lower energy.", "Nothing tests how far the two crystals would react in time, or whether this interface could be grown. Other faces, endings or oxygen contents can give very different values."], "caution": "Some of these results are doubtful; see the notes after them.", "substrate": {"formula": "Y2SiO5", "space_group": "C2/c", "lattice_lengths_A": [14.412, 6.704, 10.377], "face": "(20-1)", "cells_in_the_ending": 1, "outer_planes_before_relaxing": "O, YO at 1.0 Å, YSiO₂ at 1.5 Å, O at 1.6 Å", "on_the_relaxed_bare_face": "each element's outermost atom lies at a depth of 0.0 Å for O, 0.9 Å for Y and 1.1 Å for Si", "hse06_gap_eV": 6.56, "r2scan_rvv10_gap_without_spin_orbit_coupling_eV": 5.42, "spin_orbit_coupling_included": true, "bare_ionisation_energy_eV": 7.45, "bare_electron_affinity_eV": 0.89}, "film": {"formula": "P", "space_group": "Cmce", "lattice_lengths_A": [3.287, 10.659, 4.484], "face": "(010)", "cells_in_the_ending": 1, "outer_planes_before_relaxing": "P₂, P₂ at 2.1 Å", "note": "The lattice lengths are the unstrained crystal's, and the bare levels the strained film's.", "hse06_gap_eV": 0.39, "r2scan_rvv10_gap_without_spin_orbit_coupling_eV": 0.01, "spin_orbit_coupling_included": false, "bare_ionisation_energy_eV": 4.7, "bare_electron_affinity_eV": 4.31}, "fit": "4 cells of P(010) on 1 of Y₂SiO₅(20-1), with [100] along [010], in 59.9 Å² and 176 atoms; the film is strained by +2.0% and −0.3% in the plane and −0.4% along its normal", "values": {"valence_offset_eV": 4.0, "conduction_offset_eV": -2.17, "work_of_separation_J_per_m2": 0.24, "shortest_distance_across_A": 1.6, "interface_dipole_eV": 1.25, "alignment": "straddling (type I), with the lower conduction edge in P and the higher valence edge in P"}, "standard_errors": {}, "definitions": {"valence_offset_eV": "The film's valence edge less the substrate's.", "conduction_offset_eV": "The film's conduction edge less the substrate's.", "work_of_separation_J_per_m2": "The energy to part the interface into two relaxed slabs, with the film still strained.", "shortest_distance_across_A": "The shortest distance between an atom of the substrate and one of the film.", "interface_dipole_eV": "How far joining raises the film's levels against the substrate's, from where a common vacuum level puts them."}, "search": ["the learned potential PET-MAD, with D3's dispersion, relaxed 32 placings, and has a work of separation of 0.50 J/m² for this one", "Y₂SiO₅ ends, before relaxing and in one cell of its face, in O, YO at 1.0 Å, YSiO₂ at 1.5 Å, O at 1.6 Å", "P ends, before relaxing and in one cell of its face, in P₂, P₂ at 2.1 Å"], "other_endings": [], "bonding": "shortest distance across 1.60 Å (P–O, the film's atom first); contacts within 1.17 times their covalent radii and 0.7 Å of both atoms' shortest: P–O 1.7 per nm² at 1.60 Å, P–Y 8.3 per nm² at 3.01–3.22 Å", "structure": {"cell_A": [[6.704, 0.0, 0.0], [-3.352, 8.938, 0.0], [0.0, 0.0, 60.48]], "symbols": "O O Y O Si Y O O O O Y Si O Y O O O O Y O Si Y O O O O Y Si O Y O O O O Y O Si Y O O O O Y Si O Y O O O O Y O Si Y O O O O Y Si O Y O O O O Y O Si Y O O O O Y Si O Y O O O O Y O Si Y O O O O Y Si O Y O O P P P P P P P P P P P P P P P P P P P P P P P P P P P P P P P P P P P P P P P P P P P P P P P P P P P P P P P P P P P P P P P P P P P P P P P P P P P P P P P P", "substrate_atoms": 96, "positions_from_the_learned_potential_A": [[3.13, 0.92, 7.33], [0.35, 5.81, 7.88], [-1.75, 5.24, 8.27], [-1.77, 7.51, 8.28], [2.76, 1.95, 8.48], [0.36, 7.99, 8.46], [2.53, 8.72, 8.7], [3.58, 3.39, 8.36], [3.18, 6.13, 9.3], [3.43, 1.19, 9.81], [5.62, 1.94, 9.35], [3.66, 7.71, 9.28], [1.22, 2.35, 8.95], [1.45, 4.76, 9.44], [-0.76, 4.15, 9.82], [0.81, 6.86, 10.43], [-2.51, 8.21, 10.72], [-0.61, 1.83, 11.38], [1.71, 1.26, 11.53], [1.45, 3.86, 11.71], [0.59, 7.22, 11.99], [-0.81, 4.04, 12.05], [3.84, 4.97, 12.15], [-0.07, 8.68, 12.26], [3.36, 2.42, 12.61], [-0.44, 6.15, 12.64], [-2.5, 7.12, 12.73], [2.74, 3.92, 12.74], [1.94, 7.29, 12.94], [5.06, 0.92, 13.13], [0.65, 0.38, 13.34], [-0.98, 2.97, 14.0], [2.37, 4.36, 14.25], [4.0, 6.96, 14.91], [1.71, 6.41, 15.12], [5.29, 0.04, 15.32], [-0.61, 3.41, 15.51], [0.85, 0.22, 15.53], [2.91, 1.18, 15.61], [0.01, 4.91, 15.64], [-0.01, 7.56, 16.15], [0.44, 2.36, 16.18], [2.5, 3.32, 16.27], [3.96, 0.13, 16.28], [4.77, 3.5, 16.48], [-1.71, 6.06, 16.67], [2.7, 5.52, 16.88], [-2.37, 8.11, 17.54], [4.33, 0.57, 17.79], [2.7, 3.16, 18.45], [4.99, 2.62, 18.66], [-1.94, 5.18, 18.85], [-2.74, 8.55, 19.05], [2.5, 5.36, 19.06], [0.44, 6.33, 19.15], [-0.01, 1.12, 19.18], [0.01, 3.77, 19.69], [2.91, 7.5, 19.72], [0.85, 8.47, 19.81], [-0.61, 5.27, 19.82], [-1.41, 8.64, 20.02], [1.71, 2.27, 20.21], [4.0, 1.73, 20.42], [2.37, 4.32, 21.08], [-0.98, 5.71, 21.33], [0.65, 8.31, 21.99], [-1.64, 7.76, 22.2], [1.94, 1.39, 22.39], [2.74, 4.76, 22.59], [4.19, 1.58, 22.59], [-0.44, 2.53, 22.72], [3.37, 6.26, 22.74], [3.35, 8.91, 23.23], [3.78, 3.72, 23.28], [-0.85, 4.66, 23.34], [0.62, 1.47, 23.36], [1.41, 4.87, 23.57], [1.64, 7.42, 23.71], [-0.65, 6.88, 24.0], [4.32, 0.5, 24.58], [1.03, 1.91, 24.85], [-0.65, 4.57, 25.59], [1.69, 3.95, 25.76], [1.42, 6.48, 26.04], [3.98, 0.96, 26.09], [-0.87, 6.73, 26.1], [3.77, 7.71, 26.28], [3.37, 2.47, 26.22], [3.54, 5.18, 26.84], [-0.45, 8.86, 26.71], [0.86, 0.94, 26.84], [2.79, 6.61, 26.9], [5.36, 1.13, 26.93], [5.18, 3.42, 27.26], [0.64, 3.02, 27.36], [2.45, 7.05, 28.48], [-0.86, 2.82, 53.15], [0.81, 4.27, 53.14], [5.84, 2.04, 51.06], [0.81, 0.58, 51.06], [0.82, 2.79, 47.88], [-0.86, 4.25, 47.87], [0.82, 2.01, 45.77], [5.85, 0.55, 45.76], [-0.86, 2.79, 42.57], [0.82, 4.25, 42.56], [5.85, 2.01, 40.46], [0.82, 0.55, 40.45], [0.82, 2.79, 37.26], [-0.86, 4.25, 37.25], [0.82, 2.01, 35.15], [5.85, 0.55, 35.15], [-0.86, 2.87, 32.11], [0.8, 4.36, 32.02], [5.78, 2.12, 30.02], [0.84, 0.79, 29.84], [2.49, 7.29, 53.15], [-2.54, 8.74, 53.14], [2.49, 6.51, 51.06], [4.16, 5.05, 51.06], [-2.53, 7.26, 47.88], [2.5, 8.71, 47.87], [4.17, 6.48, 45.77], [2.5, 5.02, 45.76], [2.5, 7.26, 42.57], [-2.53, 8.71, 42.56], [2.5, 6.48, 40.46], [4.17, 5.02, 40.45], [-2.53, 7.26, 37.26], [2.5, 8.71, 37.25], [4.17, 6.48, 35.15], [2.5, 5.02, 35.15], [2.5, 7.34, 31.83], [-2.52, 8.77, 31.87], [2.47, 6.29, 29.88], [4.26, 4.97, 29.87], [2.49, 2.82, 53.15], [4.16, 4.27, 53.14], [2.49, 2.04, 51.06], [4.16, 0.58, 51.06], [4.17, 2.79, 47.88], [2.5, 4.25, 47.87], [4.17, 2.01, 45.77], [2.5, 0.55, 45.76], [2.5, 2.79, 42.57], [4.17, 4.25, 42.56], [2.5, 2.01, 40.46], [4.17, 0.55, 40.45], [4.17, 2.79, 37.26], [2.5, 4.25, 37.25], [4.17, 2.01, 35.15], [2.5, 0.55, 35.15], [2.49, 2.91, 32.05], [4.18, 4.36, 32.04], [2.55, 2.19, 29.94], [4.13, 0.64, 29.94], [-0.86, 7.29, 53.15], [0.81, 8.74, 53.14], [-0.86, 6.51, 51.06], [0.81, 5.05, 51.06], [0.82, 7.26, 47.88], [-0.86, 8.71, 47.87], [0.82, 6.48, 45.77], [-0.86, 5.02, 45.76], [-0.86, 7.26, 42.57], [0.82, 8.71, 42.56], [-0.86, 6.48, 40.46], [0.82, 5.02, 40.45], [0.82, 7.26, 37.26], [-0.86, 8.71, 37.25], [0.82, 6.48, 35.15], [-0.86, 5.02, 35.15], [-0.87, 7.3, 31.87], [0.79, 8.75, 31.99], [-0.84, 6.53, 29.74], [0.73, 4.95, 29.84]], "relaxed_positions_A": [[3.13, 0.92, 7.33], [0.35, 5.81, 7.88], [-1.75, 5.24, 8.27], [-1.77, 7.51, 8.28], [2.76, 1.95, 8.48], [0.36, 7.99, 8.46], [2.53, 8.72, 8.7], [3.58, 3.39, 8.36], [3.18, 6.13, 9.3], [3.43, 1.19, 9.81], [5.62, 1.94, 9.35], [3.66, 7.71, 9.28], [1.22, 2.35, 8.95], [1.45, 4.76, 9.44], [-0.76, 4.15, 9.82], [0.81, 6.86, 10.43], [-2.51, 8.21, 10.72], [-0.61, 1.83, 11.38], [1.71, 1.26, 11.53], [1.45, 3.86, 11.71], [0.59, 7.22, 11.99], [-0.81, 4.04, 12.05], [3.84, 4.97, 12.15], [-0.07, 8.68, 12.26], [3.36, 2.42, 12.61], [-0.44, 6.15, 12.64], [-2.5, 7.12, 12.73], [2.74, 3.92, 12.74], [1.94, 7.29, 12.94], [5.06, 0.92, 13.13], [0.65, 0.38, 13.34], [-0.98, 2.97, 14.0], [2.37, 4.36, 14.25], [4.0, 6.96, 14.91], [1.71, 6.41, 15.12], [5.29, 0.04, 15.32], [-0.61, 3.41, 15.51], [0.85, 0.22, 15.53], [2.91, 1.18, 15.61], [0.01, 4.91, 15.64], [-0.01, 7.56, 16.15], [0.44, 2.36, 16.18], [2.5, 3.32, 16.27], [3.96, 0.13, 16.28], [4.77, 3.5, 16.48], [-1.71, 6.06, 16.67], [2.7, 5.52, 16.88], [-2.37, 8.11, 17.54], [4.33, 0.57, 17.79], [2.7, 3.16, 18.45], [4.99, 2.62, 18.66], [-1.94, 5.18, 18.85], [-2.74, 8.55, 19.05], [2.5, 5.36, 19.06], [0.44, 6.33, 19.15], [-0.01, 1.12, 19.18], [0.01, 3.77, 19.69], [2.91, 7.5, 19.72], [0.85, 8.47, 19.81], [-0.61, 5.27, 19.82], [-1.41, 8.64, 20.02], [1.71, 2.27, 20.21], [4.0, 1.73, 20.42], [2.37, 4.32, 21.08], [-0.98, 5.71, 21.33], [0.65, 8.31, 21.99], [-1.64, 7.76, 22.2], [1.94, 1.39, 22.39], [2.74, 4.77, 22.59], [4.19, 1.57, 22.61], [-0.44, 2.53, 22.69], [3.36, 6.27, 22.73], [3.34, 8.91, 23.22], [3.79, 3.72, 23.26], [-0.85, 4.67, 23.36], [0.61, 1.48, 23.35], [1.41, 4.88, 23.56], [1.63, 7.43, 23.75], [-0.66, 6.88, 23.98], [4.32, 0.51, 24.58], [0.99, 1.91, 24.85], [-0.67, 4.56, 25.54], [1.68, 3.96, 25.75], [1.39, 6.51, 26.06], [3.97, 0.97, 26.1], [-0.9, 6.73, 26.13], [3.75, 7.72, 26.33], [3.36, 2.48, 26.2], [3.47, 5.17, 26.79], [-0.48, 8.87, 26.7], [0.84, 0.96, 26.87], [2.76, 6.61, 26.93], [5.34, 1.15, 26.96], [5.16, 3.48, 27.26], [0.62, 3.04, 27.34], [2.45, 7.0, 28.54], [-0.88, 3.1, 53.24], [0.79, 4.54, 53.23], [5.82, 2.31, 51.15], [0.79, 0.86, 51.14], [0.8, 3.06, 47.96], [-0.87, 4.52, 47.96], [0.8, 2.29, 45.86], [5.83, 0.83, 45.85], [-0.87, 3.06, 42.65], [0.8, 4.52, 42.65], [5.83, 2.29, 40.55], [0.8, 0.83, 40.54], [0.8, 3.06, 37.35], [-0.87, 4.52, 37.34], [0.8, 2.29, 35.24], [5.83, 0.83, 35.23], [-0.86, 2.85, 32.1], [0.79, 4.37, 31.99], [5.78, 2.06, 30.01], [0.81, 0.66, 29.93], [2.47, 7.56, 53.24], [-2.56, 9.01, 53.23], [2.47, 6.78, 51.15], [4.15, 5.33, 51.14], [-2.55, 7.53, 47.96], [2.48, 8.99, 47.96], [4.15, 6.76, 45.86], [2.48, 5.3, 45.85], [2.48, 7.53, 42.65], [-2.55, 8.99, 42.65], [2.48, 6.76, 40.55], [4.15, 5.3, 40.54], [-2.55, 7.53, 37.35], [2.48, 8.99, 37.34], [4.15, 6.76, 35.24], [2.48, 5.3, 35.23], [2.5, 7.36, 31.91], [-2.49, 8.76, 32.04], [2.46, 6.21, 29.93], [4.18, 4.78, 29.8], [2.47, 3.1, 53.24], [4.14, 4.54, 53.23], [2.47, 2.31, 51.15], [4.15, 0.86, 51.14], [4.15, 3.06, 47.96], [2.48, 4.52, 47.96], [4.15, 2.29, 45.86], [2.48, 0.83, 45.85], [2.48, 3.06, 42.65], [4.15, 4.52, 42.65], [2.48, 2.29, 40.55], [4.15, 0.83, 40.54], [4.15, 3.06, 37.35], [2.48, 4.52, 37.34], [4.15, 2.29, 35.24], [2.48, 0.83, 35.23], [2.48, 2.91, 32.05], [4.19, 4.36, 32.01], [2.51, 2.08, 29.94], [4.12, 0.55, 30.0], [-0.88, 7.56, 53.24], [0.79, 9.01, 53.23], [-0.88, 6.78, 51.15], [0.79, 5.33, 51.14], [0.8, 7.53, 47.96], [-0.87, 8.99, 47.96], [0.8, 6.76, 45.86], [-0.87, 5.3, 45.85], [-0.87, 7.53, 42.65], [0.8, 8.99, 42.65], [-0.87, 6.76, 40.55], [0.8, 5.3, 40.54], [0.8, 7.53, 37.35], [-0.87, 8.99, 37.34], [0.8, 6.76, 35.24], [-0.87, 5.3, 35.23], [-0.87, 7.33, 32.07], [0.78, 8.77, 32.12], [-0.83, 6.0, 29.14], [0.83, 4.71, 29.75]], "largest_force_eV_per_A": 0.186}, "notes_on_the_results": {"warnings": ["r²SCAN all but closes P's gap, so its edges are less sure."]}, "run_times": ["structure search with the learned potential PET-MAD and D3 (176 atoms): 614 s on 16 vCPUs (AMD EPYC).", "r²SCAN+rVV10 potentials and edges of a bulk crystal in our DFT code, 2 runs (4 to 32 atoms): 6 to 22 s each on 16 vCPUs (AMD EPYC, Intel Xeon).", "HSE06 band edges of a bulk crystal in our DFT code (32 atoms): 7 s on 60 vCPUs (AMD EPYC).", "HSE06 band edges of a bulk crystal in our DFT code (4 atoms): 7 s on 16 vCPUs (AMD EPYC).", "r²SCAN+rVV10 relaxation of a slab in our DFT code, 3 runs (80 to 176 atoms): 60 to 1,779 s each on 16 vCPUs (AMD EPYC).", "r²SCAN+rVV10 single point of a slab in our DFT code, 3 runs (80 to 176 atoms): 80 to 310 s each on 16 vCPUs (AMD EPYC, Intel Xeon)."]}